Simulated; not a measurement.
{"formula": "Ra3MnPaS6", "space_group": "R-3c", "property": "orbital make-up of the electronic states", "method": {"name": "r²SCAN+rVV10, with Löwdin's projections of the states", "program": "our DFT code", "known_error": "In our tests on 61 crystals, our DFT code and VASP agreed within 0.05 eV on a centre and 1 point on a share nine times in ten, but another choice of orbitals often changes a share by 10 to 60% of itself, and typically moves a centre by 0.1 eV, or by 0.3 for an early metal's d and 0.7 for a metal's p."}, "notes": ["Our DFT code projects the states on free atoms' orbitals, made orthogonal by Löwdin's method, and our own script averages over energy, so counts and shares are approximate.", "A shell's centre is the mean energy of the middle 80% of its filled states, over all its element's atoms, and its marks are the means around their 10% and 90% points. Its count includes its share of the bonds, so a formally empty shell has one too.", "Energies are from the valence-band top, and states are counted down to −12 eV, or −17 for Pa 6d and S 3p. A shell may have gaps between its marks, so its centre is a mean and needn't be a level. Weight in a distant band can pull a mark far out, and the centre too.", "In reality the 5f states of Pa are much changed by spin–orbit coupling and by correlation, which are left out, so their figures are only a rough guide.", "The shares of the highest filled and the lowest empty state are means over any states that are degenerate with them. Those within 0.3 eV can differ, since a flatter band nearby can outweigh that state.", "The rest of the states lies in shells that aren't named, such as most elements' outer s, or in no orbital, as between the atoms. Most metals' empty p shells aren't projected on, so their neighbours' counts and shares take in part of that weight.", "The empty d shell of Ra is projected on for the shares, and not for the counts.", "The d shells of Ra and Pa are wide enough to take in part of the neighbours' states, so their weight in the filled states can be too high.", "The remaining notes are on the crystal's structure and ground state.", "Nearly all the compounds of Ra from which the hull is built are copies of like elements' compounds, so a missing competing phase is likelier than usual.", "Few compounds of Pa have been made, so a missing competing phase is likelier than usual.", "A partly filled 5f shell has several states in r²SCAN, and a calculation can end in one that is up to 0.1 eV per atom above the lowest, with another gap and another ranking of the magnetic orders.", "r²SCAN puts the filled 5f levels of protactinium too high and the empty ones too low, so the real gap may be much wider than r²SCAN's.", "The ground state's band edges weren't searched for again with spin–orbit coupling, so its gap with that may be too wide. The ground state's two gaps alone don't show whether spin–orbit coupling has inverted the bands.", "With spin–orbit coupling a gap in r²SCAN+rVV10 is usually too narrow, unless the bands are inverted, so it needn't be nearer the real one than the gap without.", "r²SCAN+rVV10 can choose the wrong magnetic order, or give one to a crystal that really has none."], "caution": "The crystal's structure or ground state is in some doubt; see the notes after the results.", "structure": {"cell": {"a": 12.35, "c": 13.813}, "sites": [["Ra", "18e", 0.3795, 0, 0.25], ["Mn", "6b", 0, 0, 0], ["Pa", "6a", 0, 0, 0.25], ["S", "36f", 0.024, 0.1765, 0.3825]], "relaxed_in": "r²SCAN+rVV10", "starting_structure": "a guess, made by putting other elements into another crystal's structure, with its cell estimated from like compounds, by learned potentials and a fit to DFT's volumes"}, "values": {"filled_shells": {"Mn 3d": {"electrons_per_atom": 5.3, "centre_eV": -3.72, "lower_mark_eV": -4.8, "upper_mark_eV": -1.7}, "Pa 6d": {"electrons_per_atom": 2.5, "centre_eV": null, "lower_mark_eV": null, "upper_mark_eV": -2.9}, "Pa 5f": {"electrons_per_atom": 1.8, "centre_eV": -1.34, "lower_mark_eV": -3.7, "upper_mark_eV": 0.0}, "S 3p": {"electrons_per_atom": 5.1, "centre_eV": -3.39, "lower_mark_eV": -4.8, "upper_mark_eV": -2.2}}, "shares_within_0.3_eV_of_the_valence_band_top_percent": {"Pa 5f": 89, "Ra 6d": 4, "Pa 6d": 3, "S 3p": 1, "the rest": 3}, "shares_within_0.3_eV_of_the_conduction_band_bottom_percent": {"Pa 5f": 43, "Mn 3d": 21, "Ra 6d": 16, "Pa 6d": 10, "S 3p": 4, "the rest": 6}, "shares_of_the_highest_filled_state_percent": {"Pa 5f": 91, "Ra 6d": 3, "Pa 6d": 3, "S 3p": 1, "the rest": 3}, "shares_of_the_lowest_empty_state_percent": {"Ra 6d": 25, "Pa 5f": 25, "Mn 3d": 20, "Pa 6d": 18, "S 3p": 4, "the rest": 8}}, "ground_state": {"method": "r²SCAN+rVV10", "program": "our DFT code", "energy_above_hull_meV_per_atom": 0, "magnetic_order": "antiferromagnetic"}, "notes_on_the_results": {"notes": ["Part of Pa 6d lies far down, among the s bands, which pull its lower mark down to −13.5 eV, and can pull its centre too, which comes out at −5.73 eV, so neither is given as a value.", "The remaining notes are on the crystal's structure and ground state.", "The ground state's moments on protactinium are the spins alone, without the orbital moments that spin–orbit coupling brings. The real moments on protactinium, and their order, may be quite different, or they may vanish."]}, "run_times": {"this_property": ["Our DFT code, r²SCAN+rVV10 single point with density of states, 2 runs (44 atoms, 36 k-points, 175-point k-mesh for the density of states, spin-polarised): 7.5 to 15 min each on 16 vCPUs.", "Of these, the runs added for the analysis of the shells (methods run: r²SCAN+rVV10) used 4.0 vCPU-hours.", "Of these, the runs added for the analysis of the band edges (methods run: r²SCAN+rVV10) used 2.0 vCPU-hours.", "A calculation may also rest on runs that weren't added for it."]}}